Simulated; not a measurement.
{"formula": "CaAu2Ga5", "space_group": "C2/m", "property": "Bader charges", "method": {"name": "r²SCAN, with Bader's analysis of the density", "program": "our DFT code", "known_error": "In our tests on over 100 crystals, our DFT code's and VASP's mean charges of an element differed by 0.01 e in the median, and by about 0.3 e at most, in perchlorates, where our DFT code's match a calculation with all the electrons."}, "notes": ["Sites are numbered by element in the order of the structure's list, and are given only where an element's atoms differ by 0.05 e or more.", "A Bader charge is not an oxidation state: in a salt it's usually smaller, and in an alloy it also counts how the atoms share the space.", "Our own script averages the atoms' charges, and gives any maximum of the density on a bond between two like atoms of a non-metal or metalloid to those atoms.", "Electrons between the atoms, as in an electride, count as an atom's unless the density has a maximum there.", "The values leave out spin–orbit coupling."], "structure": {"cell": {"a": 10.707, "b": 7.482, "c": 4.084, "beta": 110.25}, "sites": [["Ca", "2a", 0, 0, 0], ["Au", "4i", 0.2401, 0, 0.7127], ["Ga", "2b", 0, 0.5, 0], ["Ga", "8j", 0.1364, 0.3111, 0.6514]], "relaxed_in": "r²SCAN", "starting_structure": "a guess, made by putting other elements into a known structure and scaling its cell"}, "values": {"mean_charges_e": {"Ca": 1.45, "Au": -1.17, "Ga": 0.18}, "charges_of_unlike_sites_e": {"Ga1": 0.08, "Ga2": 0.2}, "mean_basin_volumes_Å3": {"Ca": 14.6, "Au": 25.8, "Ga": 17.5}}, "ground_state": {"method": "r²SCAN", "program": "our DFT code", "energy_above_hull_meV_per_atom": 79, "magnetic_order": "none"}, "run_times": {"this_property": ["Our DFT code, r²SCAN single point with Bader charges (8 atoms, 576 k-points): 12 s on 16 vCPUs (AMD EPYC)."]}}